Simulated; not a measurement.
{"property": "binding of a point defect to a dislocation", "host": "Rh", "host_structure": "fcc", "dislocation": "1/2⟨110⟩ 60° dislocation", "burgers_vector": "1/2⟨110⟩, 2.67 Å long", "line": "⟨110⟩", "glide_plane": "{111}", "defect": "Nb in place of Rh", "series": ["Substitutes for Rh, and its vacancy, at the 1/2⟨110⟩ 60° dislocation in Rh, by defect", "Nb in place of Rh at the dislocations of Rh, by dislocation", "Substitutional Nb at the 1/2⟨110⟩ 60° dislocation in fcc elements, by host"], "definition": "The defect's energy in the perfect crystal less that at its best place found at the core, each over the same cell without it, so that a positive value means attraction. The defect is defined by the atoms added and removed, and may take any shape.", "cell": "A periodic cell of 630 atoms, 8.0 Å long along the line, has two straight dislocations of opposite sign. Each lies 24 Å from the nearest other, and the cell was strained to cancel its mean normal stresses across the line, which leaves shear stresses of up to 1.8 GPa. Like dislocations repeat every 41 Å on a glide plane, which makes a split or spread core narrower than a lone one. One dislocation takes the defect.", "method": "Plane-wave PAW DFT in our DFT code, at 0 K, with no vibrations or spin–orbit coupling. Every run has a cutoff of 330 eV (the middle of its fade, and below the program's default for many elements), with our DFT code's larger frozen core for Rh, and Gaussian smearing of 0.25 eV. PBEsol relaxed the structures, at its own lattice. The values in r²SCAN and RPBE are single points on those, scaled to each one's own volume. Each supercell's energy follows our DFT code's search for lower electronic states, magnetic ones included. The reference is a perfect supercell of 243 atoms with the same length along the line. Forces are under 0.02 eV/Å, with the atoms over 11 Å across the line from the defect held, on a 1×1×2 k-mesh that is shifted by a quarter step. Half-shifted meshes of 2×3×8 and 3×3×8 in the two cells, run from the same moments with no new search, change PBEsol's binding by -0.01 eV, which is added to each method's value. They also decide between places within 0.08 eV.", "search": "At the core the learned potential PET-MAD made 42 relaxations, from unlike sites and from random leaps. DFT relaxed 5 structures: the lowest of those and some sites picked for their strain or bonding. The perfect crystal was searched likewise, with 1 in DFT.", "known_errors": "This kind of calculation narrowly missed its check against measurements. r²SCAN gave 9 of 13 bindings within a factor of 1.5 (median error 18%), while H in Al, N in Fe, O in Ta and Ag in Al were 36 to 70% too weak. Differences between like cases had 13 of 16 signs right, but a median error of 53%, where 50% was allowed. That covers only the hosts Al, Fe, Ni, Cu, Ag, Ta and W. In a test with embedded-atom potentials, this cell bound a vacancy 15% more strongly in Al and 26% more strongly in Cu than a cell over twice as wide. In 5 DFT repeats, a line at least half as long again changed the binding by 0.015 eV (3%) on average. In 11 random cases, a search twice as wide and from another seed changed none by over 0.03 eV (3%). On nine bindings in Al, Cu, Mo and W, eight of them in smaller cells, r²SCAN in VASP differed by 0.012 eV (2%) on average, and by at most 0.035 eV (9%). On 27 in Al, Nb and Ta it differed by 0.029 eV (4%) on average, and most for Fe, whose moments differed too: by 0.12 eV (14%) in Ta, and by 0.23 eV in Nb, where our DFT code found no binding. In 58 tests of r²SCAN, PBEsol and RPBE on small cells, these settings gave forces within 0.5% of those at 600 eV with the default cores.", "binding_energy_eV": {"PBEsol": 0.42, "r²SCAN": 0.42, "RPBE": 0.35}, "agreement": "All find attraction. They span 0.07 eV, or 18% of their mean size.", "by_place": {"about": "PBEsol's binding at each unlike place that it relaxed, on the relaxations' mesh, plus the finer meshes' change of the best place's binding. So the other rows can be 0.1 eV off.", "columns": ["x from the core's middle (Å)", "y", "the clean site's volume (% over the crystal's)", "nearest atoms", "binding (eV)"], "rows": [[-3.6, 3.4, 4.4, "12 Rh at 2.63–2.81 Å", 0.42], [-2.7, 1.3, 7.3, "13 Rh at 2.60–3.23 Å", 0.4], [3.1, -11.9, -0.2, "12 Rh at 2.65–2.69 Å", 0.0, "between the dislocations"], [-4.4, -3.1, -3.2, "12 Rh at 2.60–2.72 Å", -0.13], [6.0, -0.8, -0.8, "11 Rh at 2.54–2.72 Å", -0.15]]}, "structures_in_PBEsol": {"about": "Of the main states. Atoms are given in Å from the guest, with z along the line, and at the core y normal to {111}. The crystal's nearest neighbours are 2.67 Å apart. A Löwdin charge depends on its basis, and suits only a comparison of the two places.", "clean_core": {"atoms_unlike_the_crystal's_by_common_neighbour_analysis_in_2.67_ang_of_line": {"hcp": 7, "other": 3}}, "at_the_core": {"ang_from_the_core's_middle": 4.9, "side": "away from the extra half-plane (stretched)", "clean_site's_Voronoi_volume_percent_over_the_crystal's": 4.4, "nearest_atoms": "12 Rh at 2.63–2.81 Å", "ang_off_its_site": 0.05, "host_atoms_that_moved_over_0.3_bonds": 0, "Lowdin_charge_e": 0.28, "moment_added_to_the_cell_muB": 0.0, "atoms": ["Nb 0.00 0.00 0.00", "Rh 0.94 -2.12 1.25", "Rh 0.00 0.04 -2.64", "Rh 0.00 0.04 2.65", "Rh -1.67 -2.06 -0.10", "Rh -0.77 2.25 -1.26", "Rh 0.94 -2.12 -1.44", "Rh 1.63 2.20 0.09", "Rh -2.42 0.13 1.31", "Rh -0.77 2.25 1.40", "Rh 2.45 0.03 -1.30", "Rh -2.43 0.13 -1.36", "Rh 2.45 0.03 1.37", "Rh -1.66 -2.05 2.58", "Rh 1.63 2.19 -2.58", "Rh -1.64 -2.05 -2.77", "Rh 1.63 2.19 2.77", "Rh -3.17 2.33 0.04", "Rh 3.38 -2.10 -0.07"]}, "in_the_perfect_crystal": {"nearest_atoms": "12 Rh at 2.65–2.68 Å", "ang_off_its_site": 0.0, "host_atoms_that_moved_over_0.3_bonds": 0, "Lowdin_charge_e": 0.25, "moment_added_to_the_cell_muB": 0.0, "atoms": ["Nb 0.00 0.00 0.00", "Rh 0.00 0.00 -2.65", "Rh 0.00 0.00 2.65", "Rh -1.55 -2.19 0.00", "Rh 1.55 2.19 0.00", "Rh 0.78 -2.19 -1.34", "Rh -2.32 0.00 -1.34", "Rh 0.77 -2.19 1.34", "Rh 2.33 0.00 1.34", "Rh -0.77 2.19 -1.34", "Rh 2.33 0.00 -1.34", "Rh -0.78 2.19 1.34", "Rh -2.33 0.00 1.34", "Rh -1.54 -2.18 -2.67", "Rh 1.54 2.18 2.67", "Rh -1.54 -2.18 2.67", "Rh 1.54 2.18 -2.67", "Rh 3.09 -2.18 0.00", "Rh -3.09 2.18 0.00"]}}, "run_times": ["PBEsol relaxation of the host alone in the dipole's cell, with a search for lower electronic states, in our DFT code (630 atoms): 153 s on one H200.", "a search of a defect's sites and shapes, with the learned potential PET-MAD, 2 runs (243 to 630 atoms): 127 to 181 s each on 16 vCPUs (AMD EPYC).", "PBEsol relaxation of the defect in the dipole's cell, with a search for lower electronic states, in our DFT code, 4 runs (630 atoms): 141 to 151 s each on one H200.", "PBEsol relaxation of the defect in the dipole's cell, with a search for lower electronic states, in our DFT code (630 atoms): 147 s on one H100.", "PBEsol single point of the host alone in the dipole's cell, on a finer mesh, in our DFT code (630 atoms): 138 s on one H200.", "PBEsol single point of the defect in the dipole's cell, on a finer mesh, in our DFT code, 2 runs (630 atoms): 129 to 130 s each on one H200.", "r²SCAN single point of the defect in the dipole's cell, with a search for lower electronic states, in our DFT code (630 atoms): 232 s on one H200.", "r²SCAN single point of the host alone in the dipole's cell, with a search for lower electronic states, in our DFT code (630 atoms): 235 s on one H200.", "RPBE single point of the defect in the dipole's cell, with a search for lower electronic states, in our DFT code (630 atoms): 148 s on one H200.", "RPBE single point of the host alone in the dipole's cell, with a search for lower electronic states, in our DFT code (630 atoms): 135 s on one H200.", "PBEsol relaxation of the host alone in the perfect supercell, with a search for lower electronic states, in our DFT code (243 atoms): 627 s on 16 vCPUs (AMD EPYC).", "PBEsol relaxation of the defect in the perfect supercell, with a search for lower electronic states, in our DFT code (243 atoms): 547 s on 16 vCPUs (AMD EPYC).", "PBEsol single point of the host alone in the perfect supercell, on a finer mesh, in our DFT code (243 atoms): 26 s on one H100.", "PBEsol single point of the defect in the perfect supercell, on a finer mesh, in our DFT code (243 atoms): 27 s on one H200.", "r²SCAN single point of the defect in the perfect supercell, with a search for lower electronic states, in our DFT code (243 atoms): 1,489 s on 16 vCPUs (AMD EPYC).", "r²SCAN single point of the host alone in the perfect supercell, with a search for lower electronic states, in our DFT code (243 atoms): 1,103 s on 16 vCPUs (AMD EPYC).", "RPBE single point of the defect in the perfect supercell, with a search for lower electronic states, in our DFT code (243 atoms): 725 s on 16 vCPUs (AMD EPYC).", "RPBE single point of the host alone in the perfect supercell, with a search for lower electronic states, in our DFT code (243 atoms): 514 s on 16 vCPUs (AMD EPYC)."]}